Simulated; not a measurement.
{"reaction": "Y(CF3)Cl2 → YCl2 + CF3", "what": "Loss of CF3 from dichloro(trifluoromethyl)yttrium as a radical, in the gas", "ligands": {"CF3": "trifluoromethyl"}, "about": "Each species is calculated as one uncharged molecule in vacuum, in its lowest form found, whatever its form in a real solid, liquid or vapour. Molecules are chosen to fill series, and some have never been made.", "series": ["Loss of CF3 from M(CF3)Cl2 as a radical, in the gas", "Loss of X from YCl2X as a radical, in the gas", "Loss of CF3 from Y(CF3)Z2 as a radical, in the gas"], "method": {"program": "The DFT code, in Gaussian basis sets, with all electrons and scalar relativity (X2C).", "structures": "Shapes, conformers and spins were searched with the learned potential OrbMol-v2. The lowest few of each spin were then relaxed in PBE0-D3(BJ), which also gave the harmonic vibrations. That used x2c-TZVPPall on C and H, and the energies' basis on other atoms."}, "no_result": "No intact minimum of Y(CF3)Cl2 was found: in PBE0-D3(BJ) it rearranged as it relaxed, with 1 C–F bond broken.", "run_times": ["search over shapes, conformers and spins, with the learned potential OrbMol-v2, 3 runs (3 to 7 atoms): 12 to 22 s each on 4 vCPUs (AMD EPYC).", "PBE0-D3(BJ) relaxations and vibrations, in the DFT code, 3 runs (3 to 7 atoms): 25 to 290 s each on 4 vCPUs (AMD EPYC).", "single points in four functionals, with PBE0's charges and bond orders, in the DFT code, 2 runs (3 to 4 atoms): 10 to 52 s each on 4 vCPUs (AMD EPYC)."]}